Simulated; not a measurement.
{"property": "nucleation of a metal on a surface: a small cluster, flat against heaped", "metal": "Nb", "atoms": 6, "substrate": "Rh(111)", "series": ["Nb clusters on Rh(111), by the number of atoms", "Clusters of 6 atoms on Rh(111), by the metal", "Clusters of 6 Nb atoms, by the substrate"], "slab": "The slab was cut from the bulk crystal, and its lowest 32 atoms are held. Its cell has 64 atoms.", "method": "Plane-wave PAW DFT, with a dipole correction, a 3×3 k-mesh and 0.15 eV of Gaussian smearing, from which the energies are extrapolated to none. PBEsol (cutoff 420 eV) chose the structures. r²SCAN+rVV10 (450 eV) and RPBE (420 eV) relaxed those again wherever they give a value, with no wider search. Each of these has its own lattice constant. In the DFT code each final energy had a search for lower electronic states with collinear spins, which doesn't try every magnetic order. There is no spin–orbit, zero-point or thermal term, and no vibrations were calculated. The free atom is in each method's lowest state, which needn't be the real atom's.", "search": "The learned potentials PET-MAD-S v1.6.0 and PET-OMat-S v1.0.0 (with D3) relaxed 240 random, grown and altered starts, and any that split or came within 4.3 Å of its periodic image was dropped. PBEsol at 420 eV on a 2×2 k-mesh shifted off Γ began to relax 17 of their low structures, and went on with 6, of which 3 had the full settings. A potential also chose some of the relaxations' steps, but every structure here ends on DFT's own forces (at most 0.06 eV/Å, or 0.08 in the other relaxed methods).", "definitions": "A cluster is heaped if an atom sits on top of others, or stands over 1.2 Å above one and clearly further from the slab, so an upright one counts. Any other is called flat, and can be tilted, puckered or even three-dimensional. Either may be a saddle. One under which a bond of the slab has parted counts apart, as reacted. Reactions, alloying and defects weren't searched for. But for their difference, the energies are of the lower of flat and heaped, and a positive binding is a gain.", "known_errors": "This method missed our own marks against measurements. In r²SCAN+rVV10, dimers' binding on metals had a median error of 47% (0.09 eV; always guessing the measured median gives 34%), too strong in 6 of 14, with the right sign in 10 of 11 changes over 0.1 eV. Lone atoms' binding, nearly all on metals, had a median error of 26% (0.53 eV; always guessing the measured median gives 15%), too strong in 21 of 26, with the right sign in 48 of 62 changes over 0.1 eV. Whether the flat cluster of six is the lower gave the observed wetting in 50 of 59 pairs, and wrongly said 'wets' in 9 and 'does not wet' in 0, while guessing that metals alone are wetted gets 50. No nitride, silica or passivated face was among these. A search of twice the effort from another seed, on 25 random pairs of this sort, ended over 0.1 eV lower for 8 of 129 structures and as much higher for 1 (by at most 1.2 eV, or 11% of that one's binding against free atoms). It found 6 forms that the first hadn't, and missed 3. With a denser mesh (and a metal one layer thicker) or a wider sheet, the binding per atom of 12 clusters of four against free atoms moved by at most 0.09 eV (2%). Heaped less flat moved by at most 0.11 eV (10% of its mean size), but for one case whose new search missed the lowest heap, by 2.0 eV.", "doubts": ["Some of these results are doubtful; see the notes after them."], "energies_eV": {"heaped less flat, for the whole cluster (positive if flat is lower)": {"PBEsol": 1.03, "r²SCAN+rVV10": 1.19, "RPBE": 0.88}, "binding per atom, against lone adatoms": {"PBEsol": -0.23, "r²SCAN+rVV10": -0.25, "RPBE": -0.25}, "binding of the last atom, against a lone adatom": {"PBEsol": -0.12, "r²SCAN+rVV10": -0.23, "RPBE": -0.18}, "energy per atom over the bulk metal": {"PBEsol": 0.26, "r²SCAN+rVV10": 0.18, "RPBE": 0.26}, "binding per atom, against free atoms": {"PBEsol": 7.44, "r²SCAN+rVV10": 6.58, "RPBE": 6.12}, "binding against two clusters, of 4 and 2 atoms": {"PBEsol": 0.18, "r²SCAN+rVV10": 0.1, "RPBE": 0.03}, "binding against two clusters, of 3 and 3 atoms": {"PBEsol": 0.05, "r²SCAN+rVV10": 0.01, "RPBE": -0.11}}, "agreement_on_the_sign": {"heaped less flat, for the whole cluster (positive if flat is lower)": "all 3 methods agree", "binding per atom, against lone adatoms": "all 3 methods agree"}, "structures_in_PBEsol": {"surface_cell_ang": [[10.69, 0.0], [5.35, 9.26]], "flat": {"shape": "planar", "raised_atoms": 0, "distances_between_neighbours_ang": [2.71, 2.79, 2.82, 2.82, 2.93, 2.97, 3.0, 3.02, 3.06], "each_atom's_nearest_in_the_slab_ang": ["Rh 2.38, Rh 2.43, Rh 2.60", "Rh 2.63, Rh 2.72, Rh 2.78", "Rh 2.39, Rh 2.53, Rh 2.53", "Rh 2.42, Rh 2.49, Rh 2.60", "Rh 2.33, Rh 2.38, Rh 2.58", "Rh 2.30, Rh 2.34, Rh 2.58"], "heights_over_the_clean_slab's_highest_atom_but_H_ang": [2.0, 2.33, 2.01, 2.03, 1.93, 1.89], "largest_move_of_a_slab_atom_but_H_ang": 0.18, "bader_charge_e": 3.65, "atoms'_Hirshfeld_moments_muB": [0.1, 0.3, 0.1, 0.1, 0.2, 0.0], "moment_of_the_cell_muB": 0.9, "work_function_eV": 3.42, "binding_within_the_cluster_lifted_off_and_frozen_eV": 18.44, "binding_of_that_frozen_cluster_to_the_slab_eV": 26.22, "distance_to_its_periodic_image_ang": 4.9, "atoms_from_its_middle_ang": ["Nb -0.97 2.58 -0.03", "Nb 0.23 0.05 0.30", "Nb -0.91 -2.48 -0.02", "Nb -2.46 0.01 -0.01", "Nb 2.02 2.19 -0.10", "Nb 2.08 -2.34 -0.14"], "nearest_slab_atoms_ang": ["Rh 3.21 -1.47 -1.95", "Rh 1.77 0.74 -1.91", "Rh 1.75 -3.89 -1.87", "Rh -2.30 3.14 -1.93", "Rh 3.16 3.14 -1.96", "Rh -0.92 -3.89 -1.95", "Rh -3.64 0.82 -1.95", "Rh 0.47 3.16 -1.91", "Rh -2.27 -1.54 -1.94", "Rh 0.43 -1.50 -1.93", "Rh -0.92 0.81 -1.94", "Rh 4.45 -3.82 -1.95", "Rh 4.45 0.82 -1.97"]}, "heaped": {"shape": "three-dimensional", "raised_atoms": 1, "distances_between_neighbours_ang": [2.57, 2.58, 2.58, 2.58, 2.94, 2.94, 2.99, 3.0, 3.01, 3.01], "each_atom's_nearest_in_the_slab_ang": ["Rh 2.49, Rh 2.55, Rh 2.62", "Rh 2.48, Rh 2.51, Rh 2.52", "Rh 2.48, Rh 2.51, Rh 2.52", "Rh 2.49, Rh 2.55, Rh 2.62", "Rh 3.79", "Rh 2.32, Rh 2.32, Rh 2.58"], "heights_over_the_clean_slab's_highest_atom_but_H_ang": [2.08, 2.08, 2.08, 2.08, 3.57, 1.88], "largest_move_of_a_slab_atom_but_H_ang": 0.25, "bader_charge_e": 3.19, "atoms'_Hirshfeld_moments_muB": [0.0, 0.0, 0.0, 0.0, 0.0, 0.0], "moment_of_the_cell_muB": 0.0, "work_function_eV": 3.5, "binding_within_the_cluster_lifted_off_and_frozen_eV": 20.99, "binding_of_that_frozen_cluster_to_the_slab_eV": 22.64, "distance_to_its_periodic_image_ang": 5.4, "atoms_from_its_middle_ang": ["Nb 1.44 0.90 -0.22", "Nb -1.12 2.37 -0.21", "Nb -2.61 -0.22 -0.21", "Nb -0.06 -1.69 -0.22", "Nb -0.59 0.34 1.28", "Nb 2.94 -1.70 -0.41"], "nearest_slab_atoms_ang": ["Rh 2.69 -3.20 -2.17", "Rh 4.11 -0.74 -2.17", "Rh -1.32 -0.81 -2.25", "Rh 0.04 1.55 -2.25", "Rh 2.74 1.56 -2.24", "Rh 0.02 -3.15 -2.24", "Rh -3.98 -0.79 -2.23", "Rh -1.31 3.85 -2.23", "Rh -2.64 1.52 -2.04", "Rh 1.35 -0.78 -2.23", "Rh 5.39 -3.11 -2.24"]}}, "lone_adatom": {"binding_against_the_free_atom_eV": {"PBEsol": 7.67, "r²SCAN+rVV10": 6.83, "RPBE": 6.37}, "in_PBEsol": {"each_atom's_nearest_in_the_slab_ang": ["Rh 2.32, Rh 2.32, Rh 2.32"], "heights_over_the_clean_slab's_highest_atom_but_H_ang": [1.72], "largest_move_of_a_slab_atom_but_H_ang": 0.14, "bader_charge_e": 1.02, "atoms'_Hirshfeld_moments_muB": [0.0], "moment_of_the_cell_muB": 0.0, "work_function_eV": 4.33}}, "free_atom's_unpaired_electrons": {"PBEsol": 5.0, "r²SCAN+rVV10": 5.0, "RPBE": 5.0}, "bulk_metal_cohesive_energy_eV": {"PBEsol": 7.7, "r²SCAN+rVV10": 6.76, "RPBE": 6.39}, "clean_slab_in_PBEsol": {"work_function_eV": 5.29}, "other_runs": "Those of the lone adatom, the clean slab and the other references are in this pair's record of two atoms, and each smaller cluster's in its own.", "notes_on_the_results": {"doubts": ["The program questioned the state or energy of the flat cluster of 5 in r²SCAN+rVV10 (unconfirmed_state), the heaped cluster of 5 in r²SCAN+rVV10 (lower_energy_magnetic_state), the heaped cluster in r²SCAN+rVV10 (lower_energy_magnetic_state, unconfirmed_state) and the free atom in PBEsol (fractionally_occupied_shell).", "The clean slab is magnetic in r²SCAN+rVV10, which may be an artefact, and the energies there include whatever of that magnetism the metal quenches."]}, "run_times": ["search for a cluster's structures on the learned potential PET-MAD-S v1.6.0 (70 atoms): 796 s on 8 vCPUs (AMD EPYC).", "search for a cluster's structures on the learned potential PET-OMat-S v1.0.0 (70 atoms): 312 s on 8 vCPUs (AMD EPYC).", "PBEsol points of a first look at a cluster (first steps chosen on PET-MAD-S v1.6.0, corrected to them), in the DFT code, 11 runs (70 atoms): 18 to 29 s each on one H100.", "PBEsol points of a first look at a cluster (first steps chosen on PET-OMat-S v1.0.0, corrected to them), in the DFT code, 6 runs (70 atoms): 16 to 25 s each on one H100.", "PBEsol points that relax a cluster (first steps chosen on PET-MAD-S v1.6.0, corrected to them), in the DFT code, 2 runs (70 atoms): 15 to 20 s each on one H100.", "PBEsol points that relax a cluster (first steps chosen on PET-OMat-S v1.0.0, corrected to them), in the DFT code (70 atoms): 18 s on one H100.", "PBEsol points that relax a cluster, with the search for lower states (first steps chosen on PET-MAD-S v1.6.0, corrected to them), in the DFT code, 2 runs (70 atoms): 53 to 57 s each on one H100.", "PBEsol points that relax a cluster, with the search for lower states (first steps chosen on PET-OMat-S v1.0.0, corrected to them), in the DFT code (70 atoms): 30 s on one H100.", "r²SCAN+rVV10 points that relax a cluster, with the search for lower states (first steps chosen on PET-MAD-S v1.6.0, corrected to them), in the DFT code (70 atoms): 64 s on one H100.", "RPBE points that relax a cluster, with the search for lower states (first steps chosen on PET-MAD-S v1.6.0, corrected to them), in the DFT code (70 atoms): 47 s on one H100.", "PBEsol single points of a cluster lifted off its slab, with the search for lower states, in the DFT code, 2 runs (6 atoms): 13 s each on one H100.", "r²SCAN+rVV10 points that relax a cluster, with the search for lower states (first steps chosen on PET-OMat-S v1.0.0, corrected to them), in the DFT code (70 atoms): 85 s on one H100.", "RPBE points that relax a cluster, with the search for lower states (first steps chosen on PET-OMat-S v1.0.0, corrected to them), in the DFT code (70 atoms): 33 s on one H100."]}